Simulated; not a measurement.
{"series": "Crystals of Nb and P", "what_changes": "the composition, and with it the structure", "about": "These values are gathered from the members' own records, and the series may have further members that aren't given here. A pair of members is compared in the methods that have both. The methods disagree on it if two put it in opposite orders, each by more than any stated margin, and it's otherwise too close to tell if one is within that margin. Signs are counted likewise. A percentage is null where the mean size is within the margin. Agreement between methods doesn't show that they're right.", "quantities": [{"quantity": "the static energy of formation from the elements, in eV an atom", "methods_and_checks": ["Plane-wave PAW DFT, with no Hubbard U or spin–orbit coupling. rev-vdW-DF2 made the structures, and the other functionals are single points on those. Each energy had a search for lower electronic states, and is extrapolated to no smearing. optB88-vdW is close kin to rev-vdW-DF2, so their agreement shows little, and RPBE has no dispersion, which leaves layered and molecular crystals strained or unbound. P is counted from black phosphorus. This sort of solid hasn't been checked against measurements here."], "members": [{"member": "Nb3P in P4_2/n (86)", "rev-vdW-DF2": -0.662, "r²SCAN+rVV10": -0.742, "optB88-vdW": -0.623, "RPBE": -0.661}, {"member": "Nb2P in Pmma (51)", "rev-vdW-DF2": -0.854, "r²SCAN+rVV10": -0.95, "optB88-vdW": -0.809, "RPBE": -0.846}, {"member": "Nb7P4 in C2/m (12)", "rev-vdW-DF2": -0.9, "r²SCAN+rVV10": -0.993, "optB88-vdW": -0.852, "RPBE": -0.887}, {"member": "Nb5P3 in Pnma (62)", "rev-vdW-DF2": -0.913, "r²SCAN+rVV10": -1.005, "optB88-vdW": -0.866, "RPBE": -0.899}, {"member": "NbP in I4_1md (109)", "rev-vdW-DF2": -1.042, "r²SCAN+rVV10": -1.127, "optB88-vdW": -1.005, "RPBE": -1.014}, {"member": "NbP2 in C2/m (12)", "rev-vdW-DF2": -0.745, "r²SCAN+rVV10": -0.794, "optB88-vdW": -0.712, "RPBE": -0.704}, {"member": "Nb2P5 in Pnma (62)", "rev-vdW-DF2": -0.623, "r²SCAN+rVV10": -0.665, "optB88-vdW": -0.588, "RPBE": -0.583}], "agreement": {"margin": 0.01, "all methods": {"on_each_member's_sign": {"agree": 7, "disagree": 0}, "on_each_pair's_order": {"agree": 21, "disagree": 0}}, "r²SCAN+rVV10 against rev-vdW-DF2": {"on_each_member's_sign": {"agree": 7, "disagree": 0}, "on_each_pair's_order": {"agree": 21, "disagree": 0}, "mean_difference": -0.0767, "mean_absolute_difference_as_percent_of_the_mean_size": 9.4, "mean_absolute_difference_in_changes_between_members_as_percent_of_their_mean_size": 13.7}, "optB88-vdW against rev-vdW-DF2": {"on_each_member's_sign": {"agree": 7, "disagree": 0}, "on_each_pair's_order": {"agree": 21, "disagree": 0}, "mean_difference": 0.0406, "mean_absolute_difference_as_percent_of_the_mean_size": 4.9, "mean_absolute_difference_in_changes_between_members_as_percent_of_their_mean_size": 4.0}, "RPBE against rev-vdW-DF2": {"on_each_member's_sign": {"agree": 7, "disagree": 0}, "on_each_pair's_order": {"agree": 21, "disagree": 0}, "mean_difference": 0.0207, "mean_absolute_difference_as_percent_of_the_mean_size": 2.5, "mean_absolute_difference_in_changes_between_members_as_percent_of_their_mean_size": 10.4}}}]}